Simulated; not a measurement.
{"formula": "AgZnCr4Se8", "space_group": "F-43m", "property": "phonon spectrum", "method": {"name": "harmonic phonons by finite displacements in r²SCAN", "program": "The DFT code for the forces and phonopy 4.13 for the interpolation, with our own scripts for the force constants and sums", "known_error": "In our tests on crystals that r²SCAN makes magnetic metals, the highest optical frequency at Γ, without any longitudinal shift, was typically 4% from the measured one and at worst 19% (12 crystals), but it gave a stable ferromagnet (hcp Co) a large imaginary mode in two programs."}, "notes": ["The force constants are from frozen waves at 3 distinct wavevectors, on a superlattice that is at least 15 Å across.", "The electrons are smeared by 0.15 eV, which weakens any anomaly that comes from the Fermi surface.", "The sums over the modes are given whether or not the crystal survives to each temperature, and leave out anharmonicity, thermal expansion, the electrons' part and the spins' part.", "The k-points can move a metal's low modes far: in our tests a denser mesh raised one by half in one metal, and made a large imaginary one real in another.", "An instability that the Fermi surface causes between the calculated wavevectors could be missed, as could a weak one to a uniform strain.", "The Debye temperature is that of a Debye spectrum with the same mean frequency, and can lie far from the usual one, which rests on the sound waves.", "The dispersion's lines are in the reciprocal axes of the conventional cell, and run from Γ up to the wave that doubles the primitive cell. A point with * is interpolated, which is least sure for the lowest branches, and can make a real mode imaginary.", "The remaining notes are on the crystal's structure and ground state.", "Without a U, r²SCAN can turn an insulating sulfide or selenide with moments into a metal, as r²SCAN did GaV₄S₈ in our tests, though most such metals had no gap in HSE06 either.", "r²SCAN can give a metal moments that are too large, or that the real one lacks, and can choose the wrong order."], "values": {"has_imaginary_modes": false, "highest_frequency_cm-1": 282, "optical_frequencies_at_gamma_cm-1": [78, 78, 78, 92, 92, 92, 100, 100, 100, 139, 139, 139, 140, 140, 145, 145, 166, 166, 166, 184, 184, 184, 201, 207, 207, 207, 218, 218, 224, 229, 229, 229, 246, 246, 246, 274, 274, 274, 282], "frequencies_at_zone_boundary_cm-1": {"L": [44, 44, 63, 63, 82, 83, 85, 85, 106, 113, 117, 117, 119, 126, 126, 145, 145, 146, 146, 147, 163, 163, 173, 188, 188, 195, 198, 198, 212, 220, 223, 223, 224, 237, 237, 241, 241, 259, 259, 263, 268, 273], "X": [52, 52, 66, 66, 86, 89, 89, 94, 107, 110, 114, 114, 117, 121, 133, 133, 144, 146, 146, 147, 163, 163, 180, 182, 186, 186, 197, 197, 218, 218, 224, 225, 235, 235, 244, 250, 250, 250, 256, 256, 261, 270]}, "dispersion_cm-1": {"(ζ, 0, 0)": {"ζ = 0": [0, 0, 0, 78, 78, 78, 92, 92, 92, 100, 100, 100, 139, 139, 139, 140, 140, 145, 145, 166, 166, 166, 184, 184, 184, 201, 207, 207, 207, 218, 218, 224, 229, 229, 229, 246, 246, 246, 274, 274, 274, 282], "ζ = 1/2*": [32, 32, 64, 74, 74, 81, 90, 90, 97, 97, 105, 105, 128, 139, 140, 140, 144, 145, 146, 158, 163, 163, 177, 185, 185, 194, 202, 202, 213, 219, 220, 225, 228, 231, 231, 246, 246, 251, 267, 267, 269, 276], "ζ = 1": [52, 52, 66, 66, 86, 89, 89, 94, 107, 110, 114, 114, 117, 121, 133, 133, 144, 146, 146, 147, 163, 163, 180, 182, 186, 186, 197, 197, 218, 218, 224, 225, 235, 235, 244, 250, 250, 250, 256, 256, 261, 270]}, "(ζ, ζ, 0)": {"ζ = 0": [0, 0, 0, 78, 78, 78, 92, 92, 92, 100, 100, 100, 139, 139, 139, 140, 140, 145, 145, 166, 166, 166, 184, 184, 184, 201, 207, 207, 207, 218, 218, 224, 229, 229, 229, 246, 246, 246, 274, 274, 274, 282], "ζ = 1/2*": [43, 47, 65, 71, 81, 84, 87, 91, 97, 98, 104, 118, 125, 135, 140, 141, 143, 146, 148, 150, 155, 164, 178, 184, 187, 194, 198, 199, 213, 219, 223, 224, 225, 235, 237, 241, 246, 258, 259, 263, 269, 271], "ζ = 1": [52, 52, 66, 66, 86, 89, 89, 94, 107, 110, 114, 114, 117, 121, 133, 133, 144, 146, 146, 147, 163, 163, 180, 182, 186, 186, 197, 197, 218, 218, 224, 225, 235, 235, 244, 250, 250, 250, 256, 256, 261, 270]}, "(ζ, ζ, ζ)": {"ζ = 0": [0, 0, 0, 78, 78, 78, 92, 92, 92, 100, 100, 100, 139, 139, 139, 140, 140, 145, 145, 166, 166, 166, 184, 184, 184, 201, 207, 207, 207, 218, 218, 224, 229, 229, 229, 246, 246, 246, 274, 274, 274, 282], "ζ = 1/4*": [26, 26, 59, 74, 74, 83, 87, 89, 89, 103, 106, 106, 133, 133, 143, 144, 144, 145, 145, 154, 165, 165, 178, 185, 185, 197, 203, 203, 210, 220, 220, 221, 226, 232, 232, 244, 244, 254, 267, 267, 273, 277], "ζ = 1/2": [44, 44, 63, 63, 82, 83, 85, 85, 106, 113, 117, 117, 119, 126, 126, 145, 145, 146, 146, 147, 163, 163, 173, 188, 188, 195, 198, 198, 212, 220, 223, 223, 224, 237, 237, 241, 241, 259, 259, 263, 268, 273]}}, "density_of_states": {"bin_width_cm-1": 20, "percent_of_modes": [0, 1, 4, 6, 11, 7, 8, 13, 6, 11, 6, 11, 10, 7, 0]}, "mean_frequency_cm-1": 166, "mean_frequency_by_element_cm-1": {"Ag": 103, "Zn": 135, "Cr": 209, "Se": 155}, "debye_temperature_of_the_mean_frequency_K": 318, "widest_gap_cm-1": 7, "branch_groups": [{"branches": 22, "range_cm-1": [0, 166], "kinetic_energy_percent": {"Se": 68, "Cr": 12, "Ag": 11}}, {"branches": 20, "range_cm-1": [173, 282], "kinetic_energy_percent": {"Cr": 47, "Se": 45}}], "zero_point_energy_meV_per_atom": 30.8, "vibrational_free_energy_meV_per_atom": {"50 K": 30, "100 K": 26, "200 K": 7, "298 K": -23, "600 K": -158, "1000 K": -397}, "vibrational_entropy_J_per_K_mol_atoms": {"50 K": 3.5, "100 K": 11.4, "200 K": 24.8, "298 K": 33.9, "600 K": 50.8, "1000 K": 63.4}, "isochoric_heat_capacity_J_per_K_mol_atoms": {"50 K": 7.1, "100 K": 15.8, "200 K": 21.9, "298 K": 23.5, "600 K": 24.6, "1000 K": 24.8}, "isochoric_specific_heat_at_298_K_J_per_g_K": 0.325, "mean_on_site_force_constant_N_per_m": {"Ag": 84, "Zn": 80, "Cr": 147, "Se": 128}, "rms_displacement_along_one_axis_at_298_K_Å": {"Ag": 0.112, "Zn": 0.106, "Cr": 0.092, "Se": 0.093}, "rms_displacement_along_one_axis_at_0_K_Å": {"Ag": 0.044, "Zn": 0.048, "Cr": 0.044, "Se": 0.041}}, "structure": {"cell": {"a": 10.609}, "sites": [["Ag", "4a", 0, 0, 0], ["Zn", "4c", 0.25, 0.25, 0.25], ["Cr", "16e", 0.6259, 0.6259, 0.6259], ["Se", "16e", 0.3844, 0.3844, 0.3844], ["Se", "16e", 0.8618, 0.8618, 0.8618]], "relaxed_in": "r²SCAN", "starting_structure": "a guess, made by putting other elements into another crystal's structure, and relaxing or resizing it with learned potentials"}, "ground_state": {"method": "r²SCAN", "program": "dft", "energy_above_hull_meV_per_atom": 6, "magnetic_order": "ferromagnetic"}, "notes_on_the_results": {"notes": ["The zone's boundary is listed only where a wave doubles the cell. The softest mode there has 63% of its kinetic energy on Se, 21% on Cr and 13% on Ag, and moves the atoms mostly across the wavevector. Se moves furthest.", "The forces are those of its calculated ferromagnetic order at 0 K.", "The remaining notes are on the crystal's structure and ground state.", "The ground state's Fermi level lies about 0.3 eV below a gap of about 0.8 eV, with 1 hole between them for every 14 atoms."]}, "run_times": {"this_property": ["r²SCAN single point (14 atoms, 128 k-points, spin-polarised): 44 s on 4 vCPUs (AMD EPYC).", "r²SCAN single point, 24 runs (spin-polarised): from 31 s (14 atoms, 128 k-points) to 2.8 min (28 atoms, 64 k-points) on 16 vCPUs (AMD EPYC), summing to 43 min.", "phonopy, phonon spectrum and thermal properties from given force constants (14 atoms): 3 s on 4 vCPUs (AMD EPYC).", "phonopy, phonon density of states from given force constants (14 atoms): 2 s on 4 vCPUs (AMD EPYC).", "phonopy, phonon dispersion from given force constants (14 atoms): 2 s on 4 vCPUs (AMD EPYC).", "Together these used 12 vCPU-hours."]}}